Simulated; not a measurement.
{"formula": "Y4Pt3Sn", "space_group": "Pmm2", "property": "orbital make-up of the electronic states", "method": {"name": "r²SCAN, with Löwdin's projections of the states", "program": "our DFT code", "known_error": "In our tests on 61 crystals, our DFT code and VASP agreed within 0.05 eV on a centre and 1 point on a share nine times in ten, but another choice of orbitals often changes a share by 10 to 60% of itself, and typically moves a centre by 0.1 eV, or by 0.3 for an early metal's d and 0.7 for a metal's p."}, "notes": ["Our DFT code projects the states on free atoms' orbitals, made orthogonal by Löwdin's method, and our own script averages over energy, so counts and shares are approximate.", "A shell's centre is the mean energy of the middle 80% of its filled states, over all its element's atoms, and its marks are the means around their 10% and 90% points. Its count includes its share of the bonds, so a formally empty shell has one too.", "Energies are from the Fermi level, and states are counted down to −12 eV, or −17 for Y 4d, Sn 5s and Sn 5p. A shell may have gaps between its marks, so its centre is a mean and needn't be a level. Weight in a distant band can pull a mark far out, and the centre too.", "Densities of states are of both spins, and are converged to about 5%, except beside narrow peaks and in dips. Those at the Fermi level are averaged over about 0.1 eV, so beside a steep edge they take in its tail.", "The rest of the states lies in shells that aren't named, such as most elements' outer s, or in no orbital, as between the atoms. Most metals' empty p shells aren't projected on, so their neighbours' counts and shares take in part of that weight.", "The d shell of Y is wide enough to take in part of the neighbours' states, so its weight in the filled states and at the Fermi level can be too high.", "These states are calculated without spin–orbit coupling, which would split Pt 5d and Sn 5p."], "structure": {"cell": {"a": 3.89, "b": 4.472, "c": 10.779}, "sites": [["Y", "1a", 0, 0, 0], ["Y", "1b", 0, 0.5, 0.3008], ["Y", "1c", 0.5, 0, 0.5095], ["Y", "1d", 0.5, 0.5, 0.7724], ["Pt", "1a", 0, 0, 0.7323], ["Pt", "1b", 0, 0.5, 0.5642], ["Pt", "1c", 0.5, 0, 0.2375], ["Sn", "1d", 0.5, 0.5, 0.0685]], "relaxed_in": "r²SCAN", "starting_structure": "a guess, made by putting other elements into a known structure and scaling its cell"}, "values": {"filled_shells": {"Y 4d": {"electrons_per_atom": 2.0, "centre_eV": -2.48, "lower_mark_eV": -5.1, "upper_mark_eV": -0.3}, "Pt 5d": {"electrons_per_atom": 9.0, "centre_eV": -3.39, "lower_mark_eV": -4.5, "upper_mark_eV": -2.3}, "Sn 5s": {"electrons_per_atom": 1.3, "centre_eV": -7.76, "lower_mark_eV": -8.7, "upper_mark_eV": -3.7}, "Sn 5p": {"electrons_per_atom": 3.1, "centre_eV": -2.4, "lower_mark_eV": -4.7, "upper_mark_eV": -0.6}}, "states_at_the_fermi_level_per_eV_per_atom": 0.73, "mean_states_per_eV_per_atom_in_ranges_from_the_fermi_level": {"−1.5 to 0 eV": 0.51, "−0.3 to 0 eV": 0.67, "0 to 0.3 eV": 0.76, "0 to 1.5 eV": 0.66}, "shares_at_the_fermi_level_percent": {"Y 4d": 60, "Sn 5p": 11, "Pt 5d": 7, "the rest": 22}, "states_at_the_fermi_level_per_eV_per_atom_of_its_element": {"Y 4d": 0.87, "Pt 5d": 0.14, "Sn 5s": 0.026, "Sn 5p": 0.62}}, "ground_state": {"method": "r²SCAN", "program": "our DFT code", "energy_above_hull_meV_per_atom": 49, "magnetic_order": "none"}, "notes_on_the_results": {"notes": ["Within 1.5 eV of the Fermi level the density of states, per eV and atom and averaged over about 0.1 eV, is highest (0.89) at the upper end of that range. Within 1.5 eV of the Fermi level it is lowest (0.28) at −0.60 eV."]}, "run_times": {"this_property": ["Our DFT code, r²SCAN single point with density of states (8 atoms, 288 k-points, 1,530-point k-mesh for the density of states): 36 s on 16 vCPUs (AMD EPYC)."]}}